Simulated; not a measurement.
{"material": "Fm-3m MgS(100) on P4₂/mnm SnO₂(100)", "family": "junctions of semiconductors and insulators", "design": {"substrate": "SnO2", "film": "MgS", "fit": 1}, "method": "One abrupt interface between two stoichiometric slabs in vacuum, at 0 K, with the film strained to the substrate. Indices are on the axes of each space group's standard setting. Each crystal was relaxed beforehand in r²SCAN+rVV10 in VASP. The learned potential PET-MAD ranked its faces and endings, and with D3 chose the arrangement, and but for magnetic metals and some other magnets set the film's thinning and inner displacements and each slab's far face, which DFT holds as they are. r²SCAN+rVV10 in our DFT code (PAW, 480 eV, dipole correction) relaxed up to 6 Å on each side of the interface, and the same atoms of each slab alone, for up to three pairs of endings. The values are those of the pair with the highest work of separation less the cost of its two cuts, which is the potential's less what the bare slabs gain in DFT. Band edges are those of the unstrained bulk crystals in HSE06, plus any spin–orbit shift from r²SCAN in VASP, lined up by the atoms' potentials in each slab's middle, and followed to the interface along any field there.", "check_against_measurements": {"summary": "The valence offsets were compared with published measurements on 103 pairs, whatever face was measured, and the conduction offsets on 40, many of them derived from measured gaps. They were 0.91 and 0.93 eV off (root mean square). Half of the valence offsets were within 0.38 eV, but 19 missed by over 1 eV, and the worst by 3.9 eV. Sorted afterwards, those with a face that is said to be made neutral by a partly filled plane, or with a warning of a field, did no better than predicting no change, and those with a gap of over 6 eV were about 1.2 eV off. The work and the dipole are unchecked. About a fifth of the library was added after this comparison: most of its magnets, ordered alloys and semimetals, every crystal of over 24 atoms, and those with Pr, Nd or a noble gas.", "properties": {"valence offset": {"bar": "missed, with a mean error in a change of 0.92 eV, against a bar of 0.35 and 1.76 for predicting no change", "least_change_taken_as_resolved": "0.95 eV"}, "conduction offset": {"bar": "missed, with a mean error in a change of 0.70 eV, against a bar of 0.35 and 1.42 for predicting no change", "least_change_taken_as_resolved": "0.95 eV"}}}, "known_limit": "Our DFT code often warns that a k-mesh, which is shifted off Γ, lacks the crystal's symmetry. For 107 bulk crystals with that warning, the HSE06 gaps were within 0.1 eV of VASP's. Its effect on the slabs is untested.", "warnings": ["Nothing tests how far the two crystals would react in time, or whether this interface could be grown. Other faces, endings or oxygen contents can give very different values."], "caution": "Some of these results are doubtful; see the notes after them.", "substrate": {"formula": "SnO2", "space_group": "P4_2/mnm", "lattice_lengths_A": [4.752, 4.752, 3.205], "face": "(100)", "cells_in_the_ending": 1, "outer_planes_before_relaxing": "O, Sn at 0.9 Å, O at 1.8 Å, O at 2.4 Å", "on_the_relaxed_bare_face": "each element's outermost atom lies at a depth of 0.0 Å for O and 1.0 Å for Sn", "hse06_gap_eV": 2.85, "r2scan_rvv10_gap_without_spin_orbit_coupling_eV": 1.75, "spin_orbit_coupling_included": true, "bare_ionisation_energy_eV": 9.28, "bare_electron_affinity_eV": 6.43}, "film": {"formula": "MgS", "space_group": "Fm-3m", "lattice_lengths_A": [5.18, 5.18, 5.18], "face": "(100)", "cells_in_the_ending": 1, "outer_planes_before_relaxing": "MgS, MgS at 2.6 Å", "on_the_relaxed_bare_face": "each element's outermost atom lies at a depth of 0.0 Å for S and 0.2 Å for Mg", "note": "The lattice lengths are the unstrained crystal's, and the bare levels the strained film's.", "hse06_gap_eV": 3.83, "r2scan_rvv10_gap_without_spin_orbit_coupling_eV": 3.46, "spin_orbit_coupling_included": false, "bare_ionisation_energy_eV": 6.01, "bare_electron_affinity_eV": 2.17}, "fit": "6 cells of MgS(100) on 5 of SnO₂(100), with [01-3] along [012], in 76.1 Å² and 204 atoms; the film is strained by −2.2% and −3.3% in the plane and +1.9% along its normal", "values": {"valence_offset_eV": 2.74, "conduction_offset_eV": 3.72, "work_of_separation_J_per_m2": 0.52, "shortest_distance_across_A": 2.12, "interface_dipole_eV": -0.54, "alignment": "staggered (type II), with the lower conduction edge in SnO₂ and the higher valence edge in MgS"}, "standard_errors": {"valence_offset_eV": 0.2, "conduction_offset_eV": 0.2, "interface_dipole_eV": 0.2}, "definitions": {"valence_offset_eV": "The film's valence edge less the substrate's.", "conduction_offset_eV": "The film's conduction edge less the substrate's.", "work_of_separation_J_per_m2": "The energy to part the interface into two relaxed slabs, with the film still strained.", "shortest_distance_across_A": "The shortest distance between an atom of the substrate and one of the film.", "interface_dipole_eV": "How far joining raises the film's levels against the substrate's, from where a common vacuum level puts them.", "standard_errors": "Rough allowances for tied endings, a field in a slab, charge in r²SCAN's bands or a semimetal's gap on the k-mesh. They aren't statistical, and leave out the method's own error."}, "search": ["the learned potential PET-MAD, with D3's dispersion, relaxed 32 placings, and has a work of separation of 0.59 J/m² for this one", "SnO₂ ends, before relaxing and in one cell of its face, in O, Sn at 0.9 Å, O at 1.8 Å, O at 2.4 Å", "MgS ends, before relaxing and in one cell of its face, in MgS, MgS at 2.6 Å"], "other_endings": [], "bonding": "shortest distance across 2.12 Å (Mg–O, the film's atom first); contacts within 1.17 times their covalent radii and 0.7 Å of both atoms' shortest: Mg–O 5.3 per nm² at 2.12–2.33 Å, S–Sn 1.3 per nm² at 2.55 Å", "structure": {"cell_A": [[-6.41, 4.752, 0.0], [-3.205, -9.504, 0.0], [0.0, 0.0, 50.4]], "symbols": "O Sn O O Sn O O Sn O O Sn O O Sn O O Sn O O Sn O O Sn O O Sn O O Sn O O Sn O O Sn O O Sn O O Sn O O Sn O O Sn O O Sn O O Sn O O Sn O O Sn O O Sn O O Sn O O Sn O O Sn O O Sn O O Sn O O Sn O O Sn O O Sn O O Sn O O Sn O O Sn O O Sn O O Sn O O Sn O O Sn O O Sn O O Sn O O Sn O O Sn O Mg S Mg S Mg S Mg S Mg S Mg S Mg S Mg S Mg S Mg S Mg S Mg S Mg S Mg S Mg S Mg S Mg S Mg S Mg S Mg S Mg S Mg S Mg S Mg S Mg S Mg S Mg S Mg S Mg S Mg S Mg S Mg S Mg S Mg S Mg S Mg S Mg S Mg S Mg S Mg S Mg S Mg S", "substrate_atoms": 120, "positions_from_the_learned_potential_A": [[-6.41, -3.03, 6.63], [-4.81, -2.43, 7.67], [-6.41, -1.33, 8.52], [-4.81, -3.78, 9.18], [-6.41, -4.75, 10.07], [-4.81, -0.93, 10.97], [-6.41, -3.3, 11.53], [-4.81, -2.38, 12.44], [-6.41, -1.45, 13.36], [-4.81, -3.83, 13.89], [-6.41, -4.75, 14.82], [-4.81, -0.92, 15.74], [-6.41, -3.3, 16.27], [-4.81, -2.38, 17.19], [-6.41, -1.45, 18.11], [-4.81, -3.83, 18.64], [-6.41, -4.75, 19.57], [-4.81, -0.91, 20.49], [-6.4, -3.33, 21.05], [-4.79, -2.35, 21.87], [-6.41, -1.43, 22.83], [-4.78, -3.62, 23.45], [-6.34, -4.74, 24.22], [-4.95, -0.43, 25.56], [-6.41, 1.73, 6.63], [-4.81, 2.32, 7.67], [-6.41, 3.43, 8.52], [-4.81, 0.97, 9.18], [-6.41, 0.01, 10.07], [-8.01, -5.68, 10.97], [-6.41, 1.45, 11.53], [-4.81, 2.38, 12.44], [-6.41, 3.3, 13.36], [-4.81, 0.92, 13.89], [-6.41, 0.0, 14.82], [-8.01, -5.68, 15.74], [-6.41, 1.45, 16.27], [-4.81, 2.38, 17.19], [-6.41, 3.3, 18.11], [-4.81, 0.92, 18.64], [-6.41, 0.0, 19.57], [-8.02, -5.66, 20.52], [-6.42, 1.45, 21.1], [-4.82, 2.4, 21.97], [-6.37, 3.37, 22.98], [-4.8, 0.98, 23.48], [-6.45, -0.06, 24.28], [-7.76, -5.24, 25.5], [-3.21, -3.03, 6.63], [-1.6, -2.43, 7.67], [-3.2, -1.33, 8.52], [-1.6, -3.78, 9.18], [-3.21, -4.75, 10.07], [-1.6, -0.93, 10.97], [-3.2, -3.3, 11.53], [-1.6, -2.38, 12.44], [-3.2, -1.45, 13.36], [-1.6, -3.83, 13.89], [-3.2, -4.75, 14.82], [-1.6, -0.92, 15.74], [-3.2, -3.3, 16.27], [-1.6, -2.38, 17.19], [-3.2, -1.45, 18.11], [-1.6, -3.83, 18.64], [-3.2, -4.75, 19.57], [-1.6, -0.89, 20.53], [-3.16, -3.31, 21.08], [-1.57, -2.29, 22.0], [-3.23, -1.41, 22.88], [-1.59, -3.68, 23.53], [-3.21, -4.79, 24.17], [-1.64, -1.01, 25.3], [-3.21, 1.73, 6.63], [-4.81, -7.18, 7.67], [-6.41, -6.08, 8.52], [-1.6, 0.97, 9.18], [-3.21, 0.01, 10.07], [-4.81, -5.68, 10.97], [-3.2, 1.45, 11.53], [-4.81, -7.13, 12.44], [-6.41, -6.2, 13.36], [-1.6, 0.92, 13.89], [-3.2, 0.0, 14.82], [-4.81, -5.68, 15.74], [-3.2, 1.45, 16.27], [-4.81, -7.13, 17.19], [-6.41, -6.2, 18.11], [-1.6, 0.92, 18.64], [-3.2, 0.0, 19.57], [-4.81, -5.67, 20.51], [-3.23, 1.42, 21.07], [-4.83, -7.18, 21.94], [-6.4, -6.19, 22.84], [-1.64, 1.02, 23.6], [-3.23, -0.1, 24.4], [-4.74, -5.42, 25.22], [-3.21, -7.78, 6.63], [-8.01, -2.43, 7.67], [-3.2, -6.08, 8.52], [-8.01, -3.78, 9.18], [-3.21, -9.5, 10.07], [-8.01, -0.93, 10.97], [-3.2, -8.05, 11.53], [-8.01, -2.38, 12.44], [-3.2, -6.2, 13.36], [-8.01, -3.83, 13.89], [0.0, 0.0, 14.82], [-8.01, -0.92, 15.74], [-3.2, -8.05, 16.27], [-8.01, -2.38, 17.19], [-3.2, -6.2, 18.11], [-8.01, -3.83, 18.64], [0.0, 0.0, 19.57], [-8.0, -0.93, 20.49], [-3.22, -8.1, 21.06], [-8.02, -2.41, 21.9], [-3.21, -6.2, 22.76], [-8.01, -3.72, 23.47], [-9.59, -4.68, 24.56], [-8.1, -0.84, 25.25], [-4.17, -3.08, 43.57], [-1.76, -3.87, 43.77], [-1.76, -3.87, 41.12], [-0.96, -1.5, 41.03], [-5.77, 0.09, 38.43], [-1.76, -3.87, 38.43], [-1.76, -3.87, 35.79], [-2.56, -6.24, 35.79], [-5.77, 0.09, 33.15], [-1.76, -3.87, 33.15], [-1.73, -3.87, 30.37], [-5.77, 0.07, 30.51], [-5.6, -0.02, 27.63], [-1.75, -3.81, 27.78], [-2.57, 1.67, 43.57], [-3.37, -8.62, 43.77], [-3.37, -8.62, 41.12], [-2.56, -6.25, 41.03], [-7.37, -4.66, 38.43], [-3.37, -8.62, 38.43], [-3.37, -8.62, 35.79], [-0.96, -1.49, 35.79], [-7.37, -4.66, 33.15], [-3.37, -8.62, 33.15], [-3.34, -8.62, 30.66], [-7.41, -4.67, 30.47], [-7.37, -4.79, 27.49], [-3.45, -8.41, 26.91], [-7.37, -4.66, 43.57], [-4.97, -5.46, 43.77], [-4.97, -5.45, 41.12], [-4.17, -3.08, 41.03], [-2.56, -6.24, 38.43], [-4.97, -5.45, 38.43], [-4.97, -5.45, 35.79], [-2.56, 1.68, 35.79], [-2.56, -6.24, 33.15], [-4.97, -5.45, 33.15], [-4.96, -5.45, 30.5], [-2.56, -6.26, 30.54], [-2.39, -6.11, 27.15], [-4.92, -5.47, 28.03], [-2.57, -6.25, 43.57], [-6.57, -2.29, 43.77], [-6.57, -2.29, 41.12], [-5.77, 0.09, 41.03], [-4.17, -3.08, 38.43], [-6.57, -2.28, 38.43], [-6.57, -2.28, 35.79], [-7.37, -4.66, 35.79], [-4.17, -3.08, 33.15], [-6.57, -2.28, 33.15], [-6.62, -2.29, 30.35], [-4.16, -3.07, 30.58], [-4.16, -3.1, 28.09], [-6.54, -2.37, 27.75], [-5.77, 0.09, 43.57], [-3.37, -0.7, 43.77], [-3.37, -0.7, 41.12], [-2.56, 1.67, 41.03], [-0.96, -1.49, 38.43], [-3.37, -0.7, 38.43], [-3.37, -0.7, 35.79], [-4.17, -3.08, 35.79], [-0.96, -1.49, 33.15], [-3.37, -0.7, 33.15], [-3.35, -0.7, 30.53], [-0.96, -1.46, 30.56], [-1.11, -1.46, 27.25], [-3.27, -0.67, 28.04], [-0.96, -1.5, 43.57], [-4.97, 2.46, 43.77], [-4.97, 2.47, 41.12], [-7.37, -4.66, 41.03], [-2.56, 1.68, 38.43], [-4.97, 2.47, 38.43], [-4.97, 2.47, 35.79], [-5.77, 0.09, 35.79], [-2.56, 1.68, 33.15], [-4.97, 2.47, 33.15], [-5.03, 2.47, 30.38], [-2.54, 1.67, 30.55], [-2.61, 1.76, 28.02], [-5.07, 2.43, 27.84]], "relaxed_positions_A": [[-6.41, -3.03, 6.63], [-4.81, -2.43, 7.67], [-6.41, -1.33, 8.52], [-4.81, -3.78, 9.18], [-6.41, -4.75, 10.07], [-4.81, -0.93, 10.97], [-6.41, -3.3, 11.53], [-4.81, -2.38, 12.44], [-6.41, -1.45, 13.36], [-4.81, -3.83, 13.89], [-6.41, -4.75, 14.82], [-4.81, -0.92, 15.74], [-6.41, -3.3, 16.27], [-4.81, -2.38, 17.19], [-6.41, -1.45, 18.11], [-4.81, -3.83, 18.64], [-6.41, -4.75, 19.57], [-4.81, -0.92, 20.46], [-6.39, -3.32, 21.03], [-4.79, -2.35, 21.9], [-6.41, -1.41, 22.79], [-4.78, -3.6, 23.48], [-6.35, -4.75, 24.22], [-4.94, -0.52, 25.52], [-6.41, 1.73, 6.63], [-4.81, 2.32, 7.67], [-6.41, 3.43, 8.52], [-4.81, 0.97, 9.18], [-6.41, 0.01, 10.07], [-8.01, -5.68, 10.97], [-6.41, 1.45, 11.53], [-4.81, 2.38, 12.44], [-6.41, 3.3, 13.36], [-4.81, 0.92, 13.89], [-6.41, 0.0, 14.82], [-8.01, -5.68, 15.74], [-6.41, 1.45, 16.27], [-4.81, 2.38, 17.19], [-6.41, 3.3, 18.11], [-4.81, 0.92, 18.64], [-6.41, 0.0, 19.57], [-8.02, -5.68, 20.48], [-6.43, 1.45, 21.07], [-4.83, 2.39, 21.97], [-6.37, 3.39, 22.94], [-4.8, 0.99, 23.48], [-6.46, -0.08, 24.29], [-7.78, -5.27, 25.46], [-3.21, -3.03, 6.63], [-1.6, -2.43, 7.67], [-3.2, -1.33, 8.52], [-1.6, -3.78, 9.18], [-3.21, -4.75, 10.07], [-1.6, -0.93, 10.97], [-3.2, -3.3, 11.53], [-1.6, -2.38, 12.44], [-3.2, -1.45, 13.36], [-1.6, -3.83, 13.89], [-3.2, -4.75, 14.82], [-1.6, -0.92, 15.74], [-3.2, -3.3, 16.27], [-1.6, -2.38, 17.19], [-3.2, -1.45, 18.11], [-1.6, -3.83, 18.64], [-3.2, -4.75, 19.57], [-1.6, -0.91, 20.5], [-3.17, -3.3, 21.06], [-1.57, -2.29, 22.01], [-3.23, -1.38, 22.86], [-1.6, -3.7, 23.52], [-3.21, -4.82, 24.19], [-1.6, -1.04, 25.25], [-3.21, 1.73, 6.63], [-4.81, -7.18, 7.67], [-6.41, -6.08, 8.52], [-1.6, 0.97, 9.18], [-3.21, 0.01, 10.07], [-4.81, -5.68, 10.97], [-3.2, 1.45, 11.53], [-4.81, -7.13, 12.44], [-6.41, -6.2, 13.36], [-1.6, 0.92, 13.89], [-3.2, 0.0, 14.82], [-4.81, -5.68, 15.74], [-3.2, 1.45, 16.27], [-4.81, -7.13, 17.19], [-6.41, -6.2, 18.11], [-1.6, 0.92, 18.64], [-3.2, 0.0, 19.57], [-4.81, -5.69, 20.48], [-3.22, 1.42, 21.05], [-4.83, -7.18, 21.95], [-6.41, -6.15, 22.78], [-1.64, 1.03, 23.59], [-3.22, -0.11, 24.43], [-4.77, -5.56, 25.12], [-3.21, -7.78, 6.63], [-8.01, -2.43, 7.67], [-3.2, -6.08, 8.52], [-8.01, -3.78, 9.18], [-3.21, -9.5, 10.07], [-8.01, -0.93, 10.97], [-3.2, -8.05, 11.53], [-8.01, -2.38, 12.44], [-3.2, -6.2, 13.36], [-8.01, -3.83, 13.89], [0.0, 0.0, 14.82], [-8.01, -0.92, 15.74], [-3.2, -8.05, 16.27], [-8.01, -2.38, 17.19], [-3.2, -6.2, 18.11], [-8.01, -3.83, 18.64], [0.0, 0.0, 19.57], [-8.0, -0.95, 20.46], [-3.23, -8.09, 21.04], [-8.02, -2.4, 21.9], [-3.21, -6.16, 22.71], [-8.01, -3.72, 23.45], [-9.58, -4.68, 24.55], [-8.11, -0.92, 25.2], [-4.16, -3.09, 43.49], [-1.76, -3.89, 43.69], [-1.76, -3.88, 41.04], [-0.96, -1.51, 40.95], [-5.76, 0.08, 38.35], [-1.76, -3.88, 38.35], [-1.76, -3.88, 35.71], [-2.56, -6.26, 35.71], [-5.76, 0.08, 33.07], [-1.76, -3.88, 33.07], [-1.73, -3.88, 30.35], [-5.77, 0.05, 30.39], [-5.64, -0.02, 27.69], [-1.75, -3.82, 27.64], [-2.56, 1.66, 43.49], [-3.36, -8.64, 43.69], [-3.36, -8.64, 41.04], [-2.56, -6.26, 40.95], [-7.37, -4.67, 38.35], [-3.36, -8.63, 38.35], [-3.36, -8.63, 35.71], [-0.96, -1.51, 35.71], [-7.37, -4.67, 33.07], [-3.36, -8.63, 33.07], [-3.33, -8.63, 30.6], [-7.41, -4.68, 30.33], [-7.37, -4.79, 27.5], [-3.45, -8.42, 26.87], [-7.37, -4.68, 43.49], [-4.96, -5.47, 43.69], [-4.96, -5.47, 41.04], [-4.16, -3.09, 40.95], [-2.56, -6.26, 38.35], [-4.96, -5.47, 38.35], [-4.96, -5.47, 35.71], [-2.56, 1.66, 35.71], [-2.56, -6.26, 33.07], [-4.96, -5.47, 33.07], [-4.95, -5.46, 30.43], [-2.56, -6.28, 30.39], [-2.39, -6.14, 27.18], [-4.92, -5.47, 27.92], [-2.56, -6.26, 43.49], [-6.56, -2.3, 43.69], [-6.57, -2.3, 41.04], [-5.76, 0.07, 40.95], [-4.16, -3.09, 38.35], [-6.56, -2.3, 38.35], [-6.56, -2.3, 35.71], [-7.37, -4.67, 35.71], [-4.16, -3.09, 33.07], [-6.56, -2.3, 33.07], [-6.61, -2.31, 30.33], [-4.16, -3.08, 30.49], [-4.15, -3.1, 28.01], [-6.52, -2.39, 27.63], [-5.76, 0.07, 43.49], [-3.36, -0.72, 43.69], [-3.36, -0.72, 41.04], [-2.56, 1.66, 40.95], [-0.96, -1.51, 38.35], [-3.36, -0.71, 38.35], [-3.36, -0.71, 35.71], [-4.16, -3.09, 35.71], [-0.96, -1.51, 33.07], [-3.36, -0.71, 33.07], [-3.34, -0.71, 30.47], [-0.95, -1.47, 30.42], [-1.07, -1.48, 27.25], [-3.27, -0.67, 27.91], [-0.96, -1.51, 43.49], [-4.96, 2.45, 43.69], [-4.96, 2.45, 41.04], [-7.37, -4.68, 40.95], [-2.56, 1.66, 38.35], [-4.96, 2.45, 38.35], [-4.96, 2.45, 35.71], [-5.76, 0.08, 35.71], [-2.56, 1.66, 33.07], [-4.96, 2.45, 33.07], [-5.02, 2.45, 30.34], [-2.54, 1.66, 30.44], [-2.6, 1.76, 27.94], [-5.05, 2.4, 27.72]], "largest_force_eV_per_A": 0.041}, "notes_on_the_results": {"warnings": ["In r²SCAN's narrower gaps the two crystals' bands overlap, so charge that passes between them may make the offsets too small."]}, "run_times": ["structure search with the learned potential PET-MAD and D3 (204 atoms): 517 s on 16 vCPUs (AMD EPYC).", "r²SCAN+rVV10 potentials and edges of a bulk crystal in our DFT code, 2 runs (2 to 6 atoms): 3 to 6 s each on 16 vCPUs (AMD EPYC, Intel Xeon).", "HSE06 band edges of a bulk crystal in our DFT code, 2 runs (2 to 6 atoms): 4 to 5 s each on 16 vCPUs (AMD EPYC).", "r²SCAN+rVV10 relaxation of a slab in our DFT code, 3 runs (84 to 204 atoms): 34 to 388 s each on 16 vCPUs (AMD EPYC).", "r²SCAN+rVV10 single point of a slab in our DFT code, 3 runs (84 to 204 atoms): 36 to 181 s each on 16 vCPUs (AMD EPYC)."]}